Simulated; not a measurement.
{"formula": "V3Pd5", "space_group": "Cmmm", "property": "magnetic ground state among collinear orders", "method": {"name": "r²SCAN", "program": "dft", "known_error": "On metals of V to Ni other than oxides and halides in our tests, it told rightly whether a magnet has a net moment or is an antiferromagnet in 82 of 96, made strong magnets' net moments 14% too large on average, and gave moments to 13 of 22 that have no magnetic order. Its competing phases and elements may have used any of our builds. Put on one zero, their energies agreed within 0.13 meV per atom in nine of ten, but about one magnetic run in fifty ended in another state."}, "notes": ["The moments are spins alone, and a site's is that within a sphere whose radius is about 0.4 of its atom's shortest bond.", "A label such as V1 counts that element's sites, in the structure's order.", "Plain r²SCAN's moments in the antiferromagnetic metals that we tested were about right where the measured ones are large, but 1 to 2 μB too high where those are about 2 μB or less. Plain r²SCAN also gives moments, small or large, to many metals that have no magnetic order.", "r²SCAN's large moments on V made several metals' volumes over 5% too large in our tests."], "caution": "Some of these results are doubtful; see the notes after them.", "structure": {"cell": {"a": 7.874, "b": 7.723, "c": 3.852}, "sites": [["V", "2a", 0, 0, 0], ["V", "4h", 0.2616, 0, 0.5], ["Pd", "2b", 0.5, 0, 0], ["Pd", "4e", 0.25, 0.25, 0], ["Pd", "4j", 0, 0.2357, 0.5]], "relaxed_in": "r²SCAN", "starting_structure": "a guess, made by putting other elements into another crystal's structure, and relaxing or resizing it with learned potentials"}, "values": {"magnetic_order": "antiferromagnetic", "kind_of_order_is_decided_in_this_method": true, "net_moment_μB_per_formula_unit": 0.0, "site_moments_μB": {"V1": [1.81, -1.81], "V2": [2.03, -2.03], "Pd2": [0.03, -0.03]}, "list_of_orders": [{"order": "the ground state's order (spins opposed in half of the V1–V2 pairs at 2.78 Å, all of the V2–V2 pairs at 3.76 Å and all at 3.89 Å)", "energy_meV_per_magnetic_atom": -86}, {"order": "spins opposed in half of the V1–V2 pairs at 2.78 Å, none of the V2–V2 pairs at 3.76 Å and all at 3.89 Å", "energy_meV_per_magnetic_atom": -61}, {"order": "spins opposed in half of the V1–V2 pairs at 2.78 Å, all of the V2–V2 pairs at 3.76 Å and half at 3.89 Å", "energy_meV_per_magnetic_atom": -60}, {"order": "spins opposed in all of the V1–V2 pairs at 2.78 Å, none of the V2–V2 pairs at 3.76 Å and all at 3.89 Å", "energy_meV_per_magnetic_atom": -4.1}, {"order": "spins opposed in all of the V1–V2 pairs at 2.78 Å, none of the V2–V2 pairs at 3.76 Å and none at 3.89 Å", "energy_meV_per_magnetic_atom": 0}]}, "ground_state": {"method": "r²SCAN", "program": "dft", "energy_above_hull_meV_per_atom": 51}, "notes_on_the_results": {"notes": ["By their coarse meshes of k-points, the list's energies can be several meV off.", "Spins are opposed in half of the V1–V2 pairs at 2.82 Å and in all of the V2–V2 pairs at 3.76 Å.", "This is the lowest state found from 15 collinear starts. The list's distances and energies, per V, are from rougher runs with fewer k-points, on the structure relaxed from parallel spins. With the two compared states relaxed and with the full k-points, this state lies 86 meV per V below the state that parallel spins led to. Some spins of a parallel start turned over by themselves, so there is no relaxed parallel state to compare with. The list leaves out further states, from −41 up."]}}